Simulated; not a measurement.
{"material": "Immm RbO(001) on Pbam PbZrO₃(001)", "family": "junctions of semiconductors and insulators", "design": {"substrate": "PbZrO3", "film": "RbO", "fit": 1}, "method": "One abrupt interface between two stoichiometric slabs in vacuum, at 0 K, with the film strained to the substrate. Indices are on the axes of each space group's standard setting. Each crystal was relaxed beforehand in r²SCAN+rVV10 in VASP. The learned potential PET-MAD ranked its faces and endings, and with D3 chose the arrangement, and but for magnetic metals and some other magnets set the film's thinning and inner displacements and each slab's far face, which DFT holds as they are. r²SCAN+rVV10 in our DFT code (PAW, 480 eV, dipole correction) relaxed up to 6 Å on each side of the interface, and the same atoms of each slab alone, for up to three pairs of endings. The values are those of the pair with the highest work of separation less the cost of its two cuts, which is the potential's less what the bare slabs gain in DFT. Band edges are those of the unstrained bulk crystals in HSE06, plus any spin–orbit shift from r²SCAN in VASP, lined up by the atoms' potentials in each slab's middle, and followed to the interface along any field there.", "check_against_measurements": {"summary": "The valence offsets were compared with published measurements on 103 pairs, whatever face was measured, and the conduction offsets on 40, many of them derived from measured gaps. They were 0.91 and 0.93 eV off (root mean square). Half of the valence offsets were within 0.38 eV, but 19 missed by over 1 eV, and the worst by 3.9 eV. Sorted afterwards, those with a face that is said to be made neutral by a partly filled plane, or with a warning of a field, did no better than predicting no change, and those with a gap of over 6 eV were about 1.2 eV off. The work and the dipole are unchecked. About a fifth of the library was added after this comparison: most of its magnets, ordered alloys and semimetals, every crystal of over 24 atoms, and those with Pr, Nd or a noble gas.", "properties": {"valence offset": {"bar": "missed, with a mean error in a change of 0.92 eV, against a bar of 0.35 and 1.76 for predicting no change", "least_change_taken_as_resolved": "0.95 eV"}, "conduction offset": {"bar": "missed, with a mean error in a change of 0.70 eV, against a bar of 0.35 and 1.42 for predicting no change", "least_change_taken_as_resolved": "0.95 eV"}}}, "known_limit": "Our DFT code often warns that a k-mesh, which is shifted off Γ, lacks the crystal's symmetry. For 107 bulk crystals with that warning, the HSE06 gaps were within 0.1 eV of VASP's. Its effect on the slabs is untested.", "warnings": ["Only those faces of PbZrO₃ that have small cells were tried, so it may have one of lower energy.", "Nothing tests how far the two crystals would react in time, or whether this interface could be grown. Other faces, endings or oxygen contents can give very different values."], "caution": "Some of these results are doubtful; see the notes after them.", "substrate": {"formula": "PbZrO3", "space_group": "Pbam", "lattice_lengths_A": [5.88, 11.804, 8.193], "face": "(001)", "cells_in_the_ending": 1, "outer_planes_before_relaxing": "O₄, Zr₄O₄ at 0.5 Å, Pb₄O₄ at 2.4 Å", "on_the_relaxed_bare_face": "each element's outermost atom lies at a depth of 0.0 Å for O, 0.4 Å for Zr and 2.2 Å for Pb", "hse06_gap_eV": 3.53, "r2scan_rvv10_gap_without_spin_orbit_coupling_eV": 3.12, "spin_orbit_coupling_included": true, "bare_ionisation_energy_eV": 5.81, "bare_electron_affinity_eV": 2.28}, "film": {"formula": "RbO", "space_group": "Immm", "lattice_lengths_A": [4.14, 5.951, 7.025], "face": "(001)", "cells_in_the_ending": 1, "outer_planes_before_relaxing": "Rb, O₂ at 1.7 Å (the cut goes through a plane of Rb₂, and leaves it partly filled, with Rb)", "on_the_relaxed_bare_face": "each element's outermost atom lies at a depth of 0.0 Å for Rb and 1.6 Å for O", "note": "The lattice lengths are the unstrained crystal's, and the bare levels the strained film's.", "hse06_gap_eV": 3.5, "r2scan_rvv10_gap_without_spin_orbit_coupling_eV": 2.21, "spin_orbit_coupling_included": true, "bare_ionisation_energy_eV": 2.18, "bare_electron_affinity_eV": -1.32}, "fit": "3 cells of RbO(001) on 1 of PbZrO₃(001), with [010] along [100], in 69.4 Å² and 192 atoms; the film is strained by −1.2% and −5.0% in the plane and +2.1% along its normal", "values": {"valence_offset_eV": 3.07, "conduction_offset_eV": 3.04, "work_of_separation_J_per_m2": 0.21, "shortest_distance_across_A": 3.13, "interface_dipole_eV": -0.56, "alignment": "staggered (type II), with the lower conduction edge in PbZrO₃ and the higher valence edge in RbO"}, "standard_errors": {"valence_offset_eV": 0.28, "conduction_offset_eV": 0.28, "interface_dipole_eV": 0.22, "shortest_distance_across_A": 0.02}, "definitions": {"valence_offset_eV": "The film's valence edge less the substrate's.", "conduction_offset_eV": "The film's conduction edge less the substrate's.", "work_of_separation_J_per_m2": "The energy to part the interface into two relaxed slabs, with the film still strained.", "shortest_distance_across_A": "The shortest distance between an atom of the substrate and one of the film.", "interface_dipole_eV": "How far joining raises the film's levels against the substrate's, from where a common vacuum level puts them.", "standard_errors": "Rough allowances for tied endings, a field in a slab, charge in r²SCAN's bands or a semimetal's gap on the k-mesh. They aren't statistical, and leave out the method's own error."}, "search": ["the learned potential PET-MAD, with D3's dispersion, relaxed 30 placings of 3 pairs of endings, and has a work of separation of 0.46 J/m² for this one", "PbZrO₃ ends, before relaxing and in one cell of its face, in O₄, Zr₄O₄ at 0.5 Å, Pb₄O₄ at 2.4 Å", "RbO ends, before relaxing and in one cell of its face, in Rb, O₂ at 1.7 Å (the cut goes through a plane of Rb₂, and leaves it partly filled, with Rb)"], "other_endings": ["in the same DFT with PbZrO₃ ending in Zr₄O₄, O₄ at 0.5 Å, Pb₄O₄ at 2.3 Å, which ranks 0.00 J/m² behind: valence offset +3.20 eV, conduction offset +3.17 eV, dipole −0.40 eV and work of separation 0.21 J/m², with a bare ionisation energy of 5.78 eV for PbZrO₃ and Rb–O nearest across (its joined cell's furthest atom, of Rb, moved 0.35 Å; less sure, for a field in a slab, charge in r²SCAN's own bands and states deep in a bare slab's gap)", "in the same DFT with PbZrO₃ ending in Pb₄O₄, Zr₄O₄ at 1.9 Å, O₄ at 2.3 Å, which ranks 0.00 J/m² behind: valence offset +2.67 eV, conduction offset +2.63 eV, dipole −0.52 eV and work of separation 0.21 J/m², with a bare ionisation energy of 5.37 eV for PbZrO₃ and Rb–O nearest across (its joined cell's furthest atom, of Rb, moved 0.49 Å; less sure, for states deep in a bare slab's gap)", "another pair of endings ties with the first, in this ranking or in the potential's alone, so its values could have come first"], "bonding": "shortest distance across 3.13 Å (Rb–O, the film's atom first); contacts within 1.17 times their covalent radii and 0.7 Å of both atoms' shortest: Rb–O 2.9 per nm² at 3.13–3.17 Å, Rb–Zr 5.8 per nm² at 3.34–4.19 Å", "structure": {"cell_A": [[5.88, 0.0, 0.0], [0.0, 11.804, 0.0], [0.0, 0.0, 60.48]], "symbols": "Pb Pb Pb Pb O O O O O O O O Zr Zr Zr Zr O O O O Pb Pb Pb Pb O O O O O O O O Zr Zr Zr Zr O O O O Pb Pb Pb Pb O O O O O O O O Zr Zr Zr Zr O O O O Pb Pb Pb Pb O O O O O O O O Zr Zr Zr Zr O O O O Pb Pb Pb Pb O O O O O O O O Zr Zr Zr Zr O O O O Pb Pb Pb Pb O O O O O O O O Zr Zr Zr Zr O O O O Rb O O Rb Rb O O Rb Rb O O Rb Rb O O Rb Rb O O Rb Rb O O Rb Rb O O Rb Rb O O Rb Rb O O Rb Rb O O Rb Rb O O Rb Rb O O Rb Rb O O Rb Rb O O Rb Rb O O Rb Rb O O Rb Rb O O Rb Rb O O Rb", "substrate_atoms": 120, "positions_from_the_learned_potential_A": [[0.82, 1.59, 6.81], [4.79, 10.03, 7.15], [3.76, 4.32, 6.81], [1.85, 7.67, 7.15], [1.24, 9.85, 7.11], [4.61, 2.26, 7.28], [4.18, 7.85, 7.11], [1.67, 3.64, 7.28], [0.28, 0.32, 8.7], [3.23, 5.58, 8.71], [0.26, 6.09, 8.95], [3.19, 11.62, 8.94], [4.49, 7.27, 9.08], [1.43, 4.41, 9.21], [4.36, 1.49, 9.21], [1.54, 10.44, 9.08], [5.47, 9.19, 9.22], [0.03, 3.01, 9.72], [2.97, 2.89, 9.72], [2.53, 8.52, 9.22], [1.24, 1.54, 11.2], [4.63, 10.25, 11.21], [4.18, 4.36, 11.2], [1.69, 7.46, 11.21], [1.18, 10.56, 11.14], [4.71, 1.02, 11.22], [4.12, 7.15, 11.14], [1.77, 4.88, 11.22], [0.18, 2.82, 12.99], [5.7, 8.99, 12.99], [2.76, 8.72, 12.99], [3.12, 3.09, 12.99], [1.42, 4.43, 13.25], [4.46, 7.37, 13.25], [1.52, 10.34, 13.25], [4.36, 1.47, 13.25], [0.0, 5.9, 13.43], [2.94, 0.0, 13.43], [0.0, 0.0, 13.64], [2.94, 5.9, 13.64], [1.19, 1.45, 15.3], [4.69, 10.35, 15.3], [4.13, 4.45, 15.3], [1.75, 7.35, 15.3], [1.32, 9.95, 15.3], [4.56, 1.86, 15.3], [4.26, 7.76, 15.3], [1.62, 4.04, 15.3], [0.0, 0.0, 16.95], [2.94, 5.9, 16.95], [0.0, 5.9, 17.16], [2.94, 0.0, 17.16], [4.46, 7.37, 17.34], [1.42, 4.43, 17.34], [4.36, 1.47, 17.34], [1.52, 10.34, 17.34], [5.7, 8.99, 17.61], [0.18, 2.82, 17.61], [3.12, 3.09, 17.61], [2.76, 8.72, 17.61], [1.23, 1.52, 19.39], [4.65, 10.28, 19.39], [4.17, 4.38, 19.39], [1.71, 7.42, 19.39], [1.18, 10.69, 19.39], [4.7, 1.11, 19.39], [4.12, 7.01, 19.39], [1.76, 4.79, 19.39], [0.18, 2.82, 21.18], [5.7, 8.99, 21.18], [2.76, 8.72, 21.18], [3.12, 3.09, 21.18], [1.42, 4.43, 21.44], [4.46, 7.37, 21.44], [1.52, 10.34, 21.44], [4.36, 1.47, 21.44], [0.0, 5.9, 21.62], [2.94, 0.0, 21.62], [0.0, 0.0, 21.83], [2.94, 5.9, 21.83], [1.19, 1.45, 23.49], [4.69, 10.35, 23.49], [4.13, 4.45, 23.49], [1.75, 7.35, 23.49], [1.32, 9.95, 23.49], [4.56, 1.86, 23.49], [4.26, 7.76, 23.49], [1.62, 4.04, 23.49], [0.0, 0.0, 25.15], [2.94, 5.9, 25.15], [0.01, 5.91, 25.33], [2.95, 11.8, 25.33], [4.46, 7.35, 25.49], [1.43, 4.45, 25.51], [4.36, 1.46, 25.5], [1.52, 10.36, 25.5], [5.74, 8.95, 25.86], [0.11, 2.88, 25.91], [3.05, 3.02, 25.91], [2.8, 8.76, 25.87], [1.37, 1.71, 27.68], [4.56, 10.11, 27.62], [4.32, 4.2, 27.73], [1.62, 7.61, 27.67], [1.25, 10.65, 27.61], [4.6, 1.02, 27.57], [4.2, 7.06, 27.59], [1.65, 4.82, 27.6], [0.07, 2.92, 29.34], [5.76, 8.89, 29.48], [2.82, 8.8, 29.46], [3.03, 2.95, 29.35], [1.49, 4.58, 29.52], [4.39, 7.28, 29.51], [1.44, 10.45, 29.55], [4.42, 1.29, 29.48], [5.86, 5.89, 29.89], [2.95, 11.77, 29.93], [5.87, 11.8, 30.1], [2.96, 5.87, 30.05], [1.59, 11.69, 53.67], [0.85, 9.72, 52.03], [2.36, 9.72, 52.05], [1.6, 11.69, 50.26], [4.54, 9.73, 50.41], [3.8, 11.7, 48.55], [5.3, 11.7, 48.55], [4.55, 9.73, 46.78], [1.61, 11.7, 46.77], [0.86, 9.71, 44.98], [2.36, 9.76, 44.98], [1.61, 11.7, 43.19], [4.55, 9.73, 43.18], [3.8, 11.68, 41.39], [5.3, 11.73, 41.4], [4.55, 9.73, 39.61], [1.61, 11.7, 39.6], [0.87, 9.71, 37.84], [2.36, 9.72, 37.84], [1.62, 11.69, 35.94], [4.55, 9.64, 36.08], [3.79, 7.75, 34.25], [5.27, 7.75, 34.24], [4.49, 9.82, 32.5], [1.59, 3.82, 53.67], [0.85, 1.85, 52.03], [2.36, 1.85, 52.05], [1.6, 3.82, 50.26], [4.54, 1.86, 50.41], [3.8, 3.83, 48.55], [5.3, 3.83, 48.55], [4.55, 1.86, 46.78], [1.61, 3.83, 46.77], [0.86, 1.84, 44.98], [2.36, 1.89, 44.98], [1.61, 3.83, 43.19], [4.55, 1.86, 43.18], [3.8, 3.81, 41.39], [5.3, 3.86, 41.4], [4.55, 1.86, 39.61], [1.61, 3.83, 39.6], [0.87, 1.85, 37.88], [2.36, 1.86, 37.89], [1.61, 3.81, 35.97], [4.55, 1.79, 36.21], [3.82, 11.66, 34.41], [5.3, 11.64, 34.41], [4.62, 1.83, 32.77], [1.59, 7.76, 53.67], [0.85, 5.79, 52.03], [2.36, 5.79, 52.05], [1.6, 7.75, 50.26], [4.54, 5.79, 50.41], [3.8, 7.76, 48.55], [5.3, 7.76, 48.55], [4.55, 5.8, 46.78], [1.61, 7.77, 46.77], [0.86, 5.78, 44.98], [2.36, 5.82, 44.98], [1.61, 7.76, 43.19], [4.55, 5.8, 43.18], [3.8, 7.74, 41.39], [5.3, 7.79, 41.4], [4.55, 5.8, 39.61], [1.61, 7.77, 39.6], [0.86, 5.81, 37.84], [2.35, 5.82, 37.83], [1.6, 7.77, 35.85], [4.54, 5.82, 36.1], [3.82, 3.75, 34.47], [5.3, 3.76, 34.47], [4.51, 5.64, 32.67]], "relaxed_positions_A": [[0.82, 1.59, 6.81], [4.79, 10.03, 7.15], [3.76, 4.32, 6.81], [1.85, 7.67, 7.15], [1.24, 9.85, 7.11], [4.61, 2.26, 7.28], [4.18, 7.85, 7.11], [1.67, 3.64, 7.28], [0.28, 0.32, 8.7], [3.23, 5.58, 8.71], [0.26, 6.09, 8.95], [3.19, 11.62, 8.94], [4.49, 7.27, 9.08], [1.43, 4.41, 9.21], [4.36, 1.49, 9.21], [1.54, 10.44, 9.08], [5.47, 9.19, 9.22], [0.03, 3.01, 9.72], [2.97, 2.89, 9.72], [2.53, 8.52, 9.22], [1.24, 1.54, 11.2], [4.63, 10.25, 11.21], [4.18, 4.36, 11.2], [1.69, 7.46, 11.21], [1.18, 10.56, 11.14], [4.71, 1.02, 11.22], [4.12, 7.15, 11.14], [1.77, 4.88, 11.22], [0.18, 2.82, 12.99], [5.7, 8.99, 12.99], [2.76, 8.72, 12.99], [3.12, 3.09, 12.99], [1.42, 4.43, 13.25], [4.46, 7.37, 13.25], [1.52, 10.34, 13.25], [4.36, 1.47, 13.25], [0.0, 5.9, 13.43], [2.94, 0.0, 13.43], [0.0, 0.0, 13.64], [2.94, 5.9, 13.64], [1.19, 1.45, 15.3], [4.69, 10.35, 15.3], [4.13, 4.45, 15.3], [1.75, 7.35, 15.3], [1.32, 9.95, 15.3], [4.56, 1.86, 15.3], [4.26, 7.76, 15.3], [1.62, 4.04, 15.3], [0.0, 0.0, 16.95], [2.94, 5.9, 16.95], [0.0, 5.9, 17.16], [2.94, 0.0, 17.16], [4.46, 7.37, 17.34], [1.42, 4.43, 17.34], [4.36, 1.47, 17.34], [1.52, 10.34, 17.34], [5.7, 8.99, 17.61], [0.18, 2.82, 17.61], [3.12, 3.09, 17.61], [2.76, 8.72, 17.61], [1.23, 1.52, 19.39], [4.65, 10.28, 19.39], [4.17, 4.38, 19.39], [1.71, 7.42, 19.39], [1.18, 10.69, 19.39], [4.7, 1.11, 19.39], [4.12, 7.01, 19.39], [1.76, 4.79, 19.39], [0.18, 2.82, 21.18], [5.7, 8.99, 21.18], [2.76, 8.72, 21.18], [3.12, 3.09, 21.18], [1.42, 4.43, 21.44], [4.46, 7.37, 21.44], [1.52, 10.34, 21.44], [4.36, 1.47, 21.44], [0.0, 5.9, 21.62], [2.94, 0.0, 21.62], [0.0, 0.0, 21.83], [2.94, 5.9, 21.83], [1.19, 1.45, 23.49], [4.69, 10.35, 23.49], [4.13, 4.45, 23.49], [1.75, 7.35, 23.49], [1.32, 9.95, 23.49], [4.56, 1.86, 23.49], [4.26, 7.76, 23.49], [1.62, 4.04, 23.49], [0.0, 0.0, 25.15], [2.94, 5.9, 25.15], [0.0, 5.9, 25.31], [2.94, 11.8, 25.31], [4.46, 7.36, 25.51], [1.43, 4.45, 25.52], [4.36, 1.46, 25.51], [1.51, 10.35, 25.52], [5.76, 8.93, 25.88], [0.11, 2.87, 25.89], [3.05, 3.02, 25.9], [2.82, 8.77, 25.88], [1.39, 1.68, 27.68], [4.51, 10.13, 27.68], [4.33, 4.23, 27.74], [1.57, 7.58, 27.7], [1.28, 10.69, 27.61], [4.59, 1.05, 27.57], [4.23, 7.02, 27.59], [1.63, 4.8, 27.6], [0.07, 2.91, 29.34], [5.78, 8.88, 29.38], [2.85, 8.82, 29.37], [3.02, 2.95, 29.34], [1.49, 4.55, 29.53], [4.39, 7.27, 29.51], [1.44, 10.45, 29.54], [4.42, 1.32, 29.49], [5.86, 5.88, 29.83], [2.94, 11.78, 29.84], [5.86, 11.79, 30.04], [2.95, 5.88, 29.99], [1.59, 11.68, 53.66], [0.85, 9.72, 52.02], [2.36, 9.71, 52.03], [1.61, 11.68, 50.24], [4.54, 9.72, 50.4], [3.8, 11.69, 48.54], [5.3, 11.69, 48.54], [4.55, 9.72, 46.77], [1.61, 11.69, 46.76], [0.86, 9.7, 44.97], [2.37, 9.75, 44.97], [1.61, 11.69, 43.18], [4.55, 9.73, 43.17], [3.8, 11.67, 41.38], [5.31, 11.72, 41.38], [4.55, 9.72, 39.59], [1.61, 11.69, 39.58], [0.86, 9.71, 37.8], [2.35, 9.71, 37.8], [1.62, 11.69, 35.94], [4.55, 9.66, 36.08], [3.79, 7.76, 34.21], [5.28, 7.76, 34.2], [4.51, 9.82, 32.58], [1.59, 3.81, 53.66], [0.85, 1.85, 52.02], [2.36, 1.84, 52.03], [1.61, 3.81, 50.24], [4.54, 1.85, 50.4], [3.8, 3.82, 48.54], [5.3, 3.82, 48.54], [4.55, 1.86, 46.77], [1.61, 3.82, 46.76], [0.86, 1.83, 44.97], [2.37, 1.88, 44.97], [1.61, 3.82, 43.18], [4.55, 1.86, 43.17], [3.8, 3.8, 41.38], [5.31, 3.85, 41.38], [4.55, 1.86, 39.59], [1.61, 3.82, 39.58], [0.87, 1.85, 37.84], [2.36, 1.85, 37.84], [1.62, 3.81, 35.96], [4.55, 1.8, 36.18], [3.81, 11.68, 34.35], [5.31, 11.66, 34.37], [4.64, 1.82, 32.78], [1.59, 7.75, 53.66], [0.85, 5.78, 52.02], [2.36, 5.78, 52.03], [1.61, 7.75, 50.24], [4.54, 5.79, 50.4], [3.8, 7.75, 48.54], [5.3, 7.76, 48.54], [4.55, 5.79, 46.77], [1.61, 7.76, 46.76], [0.86, 5.77, 44.97], [2.37, 5.82, 44.97], [1.61, 7.76, 43.18], [4.55, 5.79, 43.17], [3.8, 7.74, 41.38], [5.31, 7.78, 41.38], [4.55, 5.79, 39.59], [1.61, 7.76, 39.58], [0.86, 5.81, 37.79], [2.36, 5.81, 37.79], [1.6, 7.76, 35.86], [4.55, 5.82, 36.09], [3.82, 3.75, 34.39], [5.31, 3.77, 34.39], [4.51, 5.67, 32.69]], "largest_force_eV_per_A": 0.039}, "notes_on_the_results": {"warnings": ["The slab of PbZrO₃ carries a field, by which its levels are put 0.26 eV lower at the interface than in its middle. The values are less sure for that.", "Alone, the slab of RbO has states deep in its gap, as a face that isn't fully reconstructed does. Its bare levels, the dipole and the work may therefore be far from a real surface's, and so may the line-up where the crystals hardly bond.", "In r²SCAN's narrower gaps the two crystals' bands overlap, so charge that passes between them may make the offsets too small."]}, "run_times": ["structure search with the learned potential PET-MAD and D3 (192 atoms): 593 s on 16 vCPUs (AMD EPYC).", "r²SCAN+rVV10 potentials and edges of a bulk crystal in our DFT code, 2 runs (4 to 40 atoms): 5 to 16 s each on 16 vCPUs (AMD EPYC, Intel Xeon).", "HSE06 band edges of a bulk crystal in our DFT code (40 atoms): 50 s on 60 vCPUs (AMD EPYC).", "HSE06 band edges of a bulk crystal in our DFT code (4 atoms): 6 s on 16 vCPUs (AMD EPYC).", "r²SCAN+rVV10 relaxation of a slab in our DFT code, 4 runs (72 to 192 atoms): 537 to 16,826 s each on 16 vCPUs (AMD EPYC, Intel Xeon).", "r²SCAN+rVV10 single point of a slab in our DFT code, 4 runs (72 to 192 atoms): 1,052 to 3,943 s each on 16 vCPUs (Intel Xeon).", "r²SCAN+rVV10 relaxation of a slab in our DFT code, 3 runs (120 atoms): 148 to 236 s each on 16 vCPUs (AMD EPYC).", "r²SCAN+rVV10 single point of a slab in our DFT code, 3 runs (120 atoms): 51 to 73 s each on 16 vCPUs (AMD EPYC)."]}